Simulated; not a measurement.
{"property": "segregation of a dopant, solute or vacancy to a planar fault", "host": "ZnO", "host_structure": "wurtzite", "fault": "I1 stacking fault on (0 0 0 1)", "guest": "interstitial He, neutral", "series": ["Interstitials at the I1 stacking fault on (0 0 0 1) in wurtzite ZnO"], "definition": "A segregation energy is that of the cell with the guest at a site, less that with it at the reference, 10.5 Å from the fault's middle. A negative one means that the fault binds the guest. The record is for this charge alone, which needn't be the stable one.", "method": "r²SCAN, with plane waves and PAW, in a fixed periodic cell of 216 sites, in which the faults lie 23 Å apart and the guest 11.2 Å from its images. The learned potential PET-MAD, which knows no charge, relaxed 30 starts, in the empty spheres and bonds near the fault and far from it. r²SCAN relaxed every atom from 10 starts, among them the potential's lowest forms, shaken and without symmetry. The plane waves faded out smoothly about a cutoff of 540 eV, with Gaussian smearing of 0.01 eV, and energies are taken to zero width. The k-mesh was 2×2×1, shifted off Γ. The DFT code's search for lower electronic states ran on each final structure, and included magnetic ones. HSE06 and PBEsol repeated the main sites as single points on r²SCAN's structures, at 510 and 510 eV. The structures were scaled by 0.999 for PBEsol, which brings the pure host to that functional's own volume. There is no spin–orbit coupling, and no vibration or temperature. Neighbours are listed out to 2.40 Å, or to 1.22 times the nearest one's distance if that is more.", "known_errors": "No segregation energy has been checked against a measurement. Wider or longer cells moved ten guests' energies by 0.003 eV (3%) on average, and at most by 0.019. A search with about three times the starts, and harder shakes, changed one of 32 cases drawn at random by over 0.01 eV: an interstitial H, by 0.08. None of those guests had a lone pair.", "segregation_energy_on_the_lowest_site_found_in_the_fault's_own_layers_eV": {"r2SCAN": 0.279, "HSE06": 0.281, "PBEsol": 0.286}, "agreement": "The methods agree on the sign. They span 0.007, or 2% of their mean size.", "lowest_site_near_the_fault": {"height_ang": 2.5, "segregation_energy_eV": {"r2SCAN": -0.001, "HSE06": -0.001, "PBEsol": -0.001}}, "sites": [{"height_ang": -0.33, "segregation_energy_eV": {"r2SCAN": 0.279, "HSE06": 0.281, "PBEsol": 0.286}, "r2SCAN": {"neighbours_ang": "1 Zn at 2.049, 3 Zn at 2.070, 3 O at 2.281, 3 O at 2.293", "bader_charge_e": -0.05, "gap_on_a_mesh_that_misses_the_band_edges_eV": 1.9}}, {"height_ang": 0.35, "segregation_energy_eV": {"r2SCAN": 0.54}, "r2SCAN": {"neighbours_ang": "4 O at 2.051, 3 Zn at 2.286, 3 Zn at 2.319", "bader_charge_e": -0.06, "gap_on_a_mesh_that_misses_the_band_edges_eV": 1.9}}, {"height_ang": 2.5, "segregation_energy_eV": {"r2SCAN": -0.001, "HSE06": -0.001, "PBEsol": -0.001}, "r2SCAN": {"neighbours_ang": "3 Zn at 2.143, 3 O at 2.205, 3 O at 2.397, 3 Zn at 2.541", "bader_charge_e": -0.05, "gap_on_a_mesh_that_misses_the_band_edges_eV": 1.91}}, {"height_ang": -10.53, "role": "the reference", "stands_at_eV": 0.0, "r2SCAN": {"neighbours_ang": "3 Zn at 2.144, 3 O at 2.204, 3 O at 2.397, 3 Zn at 2.540", "bader_charge_e": -0.05, "gap_on_a_mesh_that_misses_the_band_edges_eV": 1.9}}], "relaxation_volume_at_the_reference_from_the_cell's_pressure_r2SCAN_ang3": 3.1, "clean_fault_r2SCAN": {"energy_mJ_per_m2": 34.0, "expansion_along_the_normal_ang": 0.012, "volume_for_each_site_ang3": 11.82}, "perfect_crystal_r2SCAN": {"space_group": "P6_3mc (186)", "unstrained_cell_to_which_the_indices_refer": {"a_ang": 3.236, "b_ang": 3.236, "c_ang": 5.212, "alpha": 90.0, "beta": 90.0, "gamma": 120.0}, "bulk_modulus_at_fixed_shape_and_sites_GPa": 150, "unstrained_gap_eV": 1.26}, "structures_r2SCAN": {"about": "The atoms are those nearest the guest, in Å from it, with z along the fault's normal.", "cell_ang": [[9.707, -5.604, 0.0], [0.0, 11.208, 0.0], [-1.618, 0.934, 23.465]], "at_a_height_of_-0.33_ang": ["He 0.000 0.000 0.000", "Zn 0.000 0.000 2.049", "Zn 0.000 1.949 -0.696", "Zn -1.688 -0.975 -0.696", "Zn 1.688 -0.975 -0.696", "O 1.622 0.937 -1.302", "O 0.000 -1.873 -1.302", "O -1.622 0.936 -1.302", "O 0.000 1.872 1.324", "O -1.621 -0.936 1.324", "O 1.622 -0.936 1.323"], "at_the_reference": ["He 0.000 0.000 0.000", "Zn -1.681 -0.970 -0.911", "Zn 0.000 1.941 -0.911", "Zn 1.681 -0.970 -0.911", "O 0.000 1.909 1.101", "O -1.654 -0.955 1.101", "O 1.654 -0.955 1.101", "O 1.613 0.931 -1.509", "O 0.000 -1.862 -1.509", "O -1.613 0.931 -1.509", "Zn 1.618 0.934 1.720", "Zn 0.000 -1.868 1.720", "Zn -1.618 0.934 1.720"]}, "run_times": ["r²SCAN relaxation of the perfect crystal, in the DFT code (4 atoms): 13 s on 8 vCPUs (AMD EPYC).", "r²SCAN relaxation of a fault, with single points of it and of the perfect crystal, in the DFT code (18 atoms): 54 s on 16 vCPUs (AMD EPYC).", "a search of a guest's sites and forms on the learned potential PET-MAD (216 atoms): 165 s on 16 vCPUs (Intel Xeon).", "r²SCAN runs of the wide cell without a guest, in the DFT code, 2 runs (216 atoms): 22 to 176 s each on 16 vCPUs (AMD EPYC).", "r²SCAN relaxation and single point of a guest at one site, in the DFT code, 10 runs (217 atoms): 249 to 662 s each on 16 vCPUs (AMD EPYC, Intel Xeon, Intel Xeon 6975P-C).", "HSE06 single points on r²SCAN's structures, in the DFT code (217 atoms): 71 s on one H100.", "PBEsol search for the perfect crystal's volume, in the DFT code (4 atoms): 4 s on 8 vCPUs (AMD EPYC).", "PBEsol single points on r²SCAN's structures, in the DFT code, 3 runs (217 atoms): 208 to 299 s each on 16 vCPUs (AMD EPYC 9755, Intel Xeon 6975P-C)."]}